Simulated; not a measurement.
{"series": "The 180° wall on (31-40), an IDB* with a kink every 3½ cells, whose step moves those kinks, in bulk CuBr that is strained across its polar axis", "what_changes": "the biaxial strain", "about": "These values are gathered from the members' own records, and the series may have further members that aren't given here. A pair of members is compared in the methods that have both. The methods disagree on it if two put it in opposite orders, each by more than any stated margin, and it's otherwise too close to tell if one is within that margin. Signs are counted likewise. A percentage is null where the mean size is within the margin. Agreement between methods doesn't show that they're right.", "quantities": [{"quantity": "the wall's energy, in mJ/m²", "methods_and_checks": ["Plane-wave PAW DFT at 0 K in the DFT code. r²SCAN+rVV10, r²SCAN and PBEsol each have their own structures, and the LDA and HSE06 are single points on the first's, scaled to their own lattices. No directly measured wall energy was found to check these against."], "members": [{"member": "−3%", "note": "The values are those of the plain join, though the search found a lower structure in at least one functional.", "r²SCAN+rVV10": -2.7, "r²SCAN": 5.2, "PBEsol": -4.0, "LDA": 0.8, "HSE06": 69.1}, {"member": "0%", "note": "The values are those of the plain join, though the search found a lower structure in at least one functional.", "r²SCAN+rVV10": 10.9, "r²SCAN": 15.8, "PBEsol": 9.8, "LDA": 17.6, "HSE06": 72.2}, {"member": "+3%", "r²SCAN+rVV10": 18.4, "r²SCAN": 21.7, "PBEsol": 16.3, "LDA": 26.4, "HSE06": 72.7}], "agreement": {"margin": 2.0, "all methods": {"on_each_member's_sign": {"agree": 2, "disagree": 1}, "on_each_pair's_order": {"agree": 2, "disagree": 0, "too_close_to_tell": 1}}, "r²SCAN against r²SCAN+rVV10": {"on_each_member's_sign": {"agree": 2, "disagree": 1}, "on_each_pair's_order": {"agree": 3, "disagree": 0}, "mean_difference": 5.37, "mean_absolute_difference_as_percent_of_the_mean_size": 50.3, "mean_absolute_difference_in_changes_between_members_as_percent_of_their_mean_size": 21.8}, "PBEsol against r²SCAN+rVV10": {"on_each_member's_sign": {"agree": 3, "disagree": 0}, "on_each_pair's_order": {"agree": 3, "disagree": 0}, "mean_difference": -1.5, "mean_absolute_difference_as_percent_of_the_mean_size": 14.1, "mean_absolute_difference_in_changes_between_members_as_percent_of_their_mean_size": 4.7}, "LDA against r²SCAN+rVV10": {"on_each_member's_sign": {"agree": 2, "disagree": 0, "too_close_to_tell": 1}, "on_each_pair's_order": {"agree": 3, "disagree": 0}, "mean_difference": 6.07, "mean_absolute_difference_as_percent_of_the_mean_size": 56.9, "mean_absolute_difference_in_changes_between_members_as_percent_of_their_mean_size": 21.3}, "HSE06 against r²SCAN+rVV10": {"on_each_member's_sign": {"agree": 2, "disagree": 1}, "on_each_pair's_order": {"agree": 2, "disagree": 0, "too_close_to_tell": 1}, "mean_difference": 62.5, "mean_absolute_difference_as_percent_of_the_mean_size": 585.6, "mean_absolute_difference_in_changes_between_members_as_percent_of_their_mean_size": 82.9}}}, {"quantity": "the barrier to one step of the whole wall, in mJ/m²", "methods_and_checks": ["Plane-wave PAW DFT at 0 K in the DFT code. r²SCAN+rVV10, r²SCAN and PBEsol each have their own structures, and the LDA and HSE06 are single points on the first's, scaled to their own lattices. These barriers are for a periodic cell, and none has been checked against a measurement. In AlN eight defects' effects on one changed by 100% of their mean size, on average, in a cell of twice the area."], "members": [{"member": "−3%", "note": "The values are those of the plain join, though the search found a lower structure in at least one functional. In r²SCAN+rVV10: The band passes a form that lies at least 22 meV below both its ends (14% of its height), which the values leave out. In r²SCAN: The band passes a form that lies at least 22 meV below both its ends (13% of its height), which the values leave out. In PBEsol: The band passes a form that lies at least 42 meV below both its ends (22% of its height), which the values leave out. A barrier is its band's top over that join, and the images can step over a well. ", "r²SCAN+rVV10": 23.5, "r²SCAN": 25.4, "PBEsol": 24.7, "LDA": 32.1, "HSE06": 27.4}, {"member": "0%", "note": "The values are those of the plain join, though the search found a lower structure in at least one functional. In r²SCAN+rVV10: The band passes a form that lies at least 26 meV below both its ends (16% of its height), which the values leave out. In PBEsol: The band passes a form that lies at least 36 meV below both its ends (19% of its height), which the values leave out. A barrier is its band's top over that join, and the images can step over a well. ", "r²SCAN+rVV10": 23.6, "r²SCAN": 23.1, "PBEsol": 27.0, "LDA": 33.7, "HSE06": 21.6}, {"member": "+3%", "r²SCAN+rVV10": 20.4, "r²SCAN": 18.9, "PBEsol": 23.1, "LDA": 28.4, "HSE06": 11.2}], "agreement": {"margin": 2.0, "all methods": {"on_each_member's_sign": {"agree": 3, "disagree": 0}, "on_each_pair's_order": {"agree": 1, "disagree": 1, "too_close_to_tell": 1}}, "r²SCAN against r²SCAN+rVV10": {"on_each_member's_sign": {"agree": 3, "disagree": 0}, "on_each_pair's_order": {"agree": 2, "disagree": 0, "too_close_to_tell": 1}, "mean_difference": -0.0333, "mean_absolute_difference_as_percent_of_the_mean_size": 5.8, "mean_absolute_difference_in_changes_between_members_as_percent_of_their_mean_size": 106.2}, "PBEsol against r²SCAN+rVV10": {"on_each_member's_sign": {"agree": 3, "disagree": 0}, "on_each_pair's_order": {"agree": 1, "disagree": 0, "too_close_to_tell": 2}, "mean_difference": 2.43, "mean_absolute_difference_as_percent_of_the_mean_size": 10.8, "mean_absolute_difference_in_changes_between_members_as_percent_of_their_mean_size": 68.7}, "LDA against r²SCAN+rVV10": {"on_each_member's_sign": {"agree": 3, "disagree": 0}, "on_each_pair's_order": {"agree": 2, "disagree": 0, "too_close_to_tell": 1}, "mean_difference": 8.9, "mean_absolute_difference_as_percent_of_the_mean_size": 39.6, "mean_absolute_difference_in_changes_between_members_as_percent_of_their_mean_size": 65.6}, "HSE06 against r²SCAN+rVV10": {"on_each_member's_sign": {"agree": 3, "disagree": 0}, "on_each_pair's_order": {"agree": 2, "disagree": 0, "too_close_to_tell": 1}, "mean_difference": -2.43, "mean_absolute_difference_as_percent_of_the_mean_size": 22.4, "mean_absolute_difference_in_changes_between_members_as_percent_of_their_mean_size": 409.4}}}]}